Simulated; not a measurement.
{"formula": "SnTa3(PO4)6", "space_group": "R3", "property": "Bader charges", "method": {"name": "r²SCAN, with Bader's analysis of the density", "program": "our DFT code", "known_error": "In our tests on over 100 crystals, our DFT code's and VASP's mean charges of an element differed by 0.01 e in the median, and by about 0.3 e at most, in perchlorates, where our DFT code's match a calculation with all the electrons."}, "notes": ["Sites are numbered by element in the order of the structure's list, and are given only where an element's atoms differ by 0.05 e or more.", "A Bader charge is not an oxidation state: in a salt it's usually smaller, and in an alloy it also counts how the atoms share the space.", "Our own script averages the atoms' charges, and gives any maximum of the density on a bond between two like atoms of a non-metal or metalloid to those atoms.", "The values leave out spin–orbit coupling.", "The remaining notes are on the crystal's structure and ground state.", "The magnetic orders were compared without spin–orbit coupling, which is strong on Ta, and can change which is lowest.", "r²SCAN can choose the wrong magnetic order, or give one to a crystal that really has none."], "caution": "The crystal's structure or ground state is in some doubt; see the notes after the results.", "values": {"mean_charges_e": {"Sn": 2.8, "Ta": 3.05, "P": 3.93, "O": -1.48}, "charges_of_unlike_sites_e": {"Ta1": 3.16, "Ta2": 3.13, "Ta3": 2.86, "O1": -1.47, "O2": -1.45, "O3": -1.49, "O4": -1.51, "O5": -1.45, "O6": -1.47, "O7": -1.5, "O8": -1.5}, "mean_basin_volumes_Å3": {"Sn": 9.3, "Ta": 9.4, "P": 2.7, "O": 16.4}}, "structure": {"cell": {"a": 8.702, "c": 22.167}, "sites": [["Sn", "3a", 0, 0, -0.0007], ["Ta", "3a", 0, 0, 0.2152], ["Ta", "3a", 0, 0, 0.4995], ["Ta", "3a", 0, 0, 0.7137], ["P", "9b", 0.0016, 0.2872, 0.6076], ["P", "9b", 0.005, 0.7203, 0.1052], ["O", "9b", 0.0098, 0.1889, 0.5512], ["O", "9b", 0.0098, 0.1899, 0.2649], ["O", "9b", 0.0474, 0.8342, 0.7628], ["O", "9b", 0.0597, 0.8439, 0.0511], ["O", "9b", 0.1547, 0.6788, 0.1163], ["O", "9b", 0.1586, 0.6807, 0.8287], ["O", "9b", 0.1629, 0.4559, 0.3299], ["O", "9b", 0.1767, 0.4593, 0.6121]], "relaxed_in": "r²SCAN", "starting_structure": "a guess, made by putting other elements into another crystal's structure, and relaxing or resizing it with learned potentials"}, "ground_state": {"method": "r²SCAN", "program": "our DFT code", "energy_above_hull_meV_per_atom": 3, "magnetic_order": "ferromagnetic", "kind_of_order_is_decided_in_this_method": false}, "notes_on_the_results": {"notes": ["The basins leave out 7% of the cell, where the density is under 0.001 electrons per bohr³.", "The remaining notes are on the crystal's structure and ground state.", "The magnetic order is undecided, since the lowest states are too close to rank with confidence.", "Without a U, the gap in r²SCAN of a compound with moments on an open d shell can be several times too narrow."]}, "run_times": {"this_property": ["Our DFT code, r²SCAN single point with Bader charges (34 atoms, 98 k-points, spin-polarised): 85 s on 16 vCPUs (AMD EPYC)."]}}